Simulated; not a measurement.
{"reaction": "Sc(NH2)Br2 + NH3 → Sc(NH2)2Br + HBr", "what": "Protolysis in the gas: the NH2 of NH3 takes the place of Br on Sc, and that leaves with its H.", "about": "One reaction of two uncharged molecules in the gas. The first is a precursor for atomic layer or chemical vapour deposition, a fragment of one or the product of its earlier exchanges, and the other a co-reactant, etchant, by-product or radical that it may meet. Such reactions run where doses overlap, and are only analogues of those on a surface. The reaction was listed by rule, so the same pair may react faster in another way, and its molecules may never have been made. Each is taken as a monomer, though some, such as BH3 and many of Al's, dimerise. Formulas show which atoms are joined, and no multiple bonds.", "method": {"program": "PySCF 2.15.1, in Gaussian basis sets with density fitting. Elements beyond Kr have scalar-relativistic core potentials, and lighter ones no relativity.", "search": "The learned potential OrbMol-v2 searched each molecule's shapes, conformers and spins. It sought the path from random guesses with the bonds half made, and by drawing the free molecules together, and followed each saddle down on both sides. Isomers of one complex are taken to interconvert freely.", "structures": "The lowest few forms of each molecule and the lowest path's saddles were relaxed in ωB97X-D3(BJ), in def2-TZVP with def2-SVP on C and H. So were that path's intermediates, and the reactants' complex and the deepest one where the potential binds them by over 34 kJ/mol, in one whole spin. That functional also gave the harmonic vibrations (by finite differences), the dipoles, the Mayer bond orders and the Hirshfeld charges, whose free atoms are spherical, spin-restricted Hartree–Fock ones.", "energies": "Single points on those structures in def2-TZVPD, with no counterpoise correction. ωB97M-V is the main method, and each molecule has the spin that is lowest in it. Open shells are unrestricted, and so is a singlet saddle, pair's complex or molecule with a partly filled d shell, where ωB97X-D3(BJ) finds that lower. Those states were tested for stability only in that functional, from which the others start. The d⁰ molecules of Cr, Ru and Os were tested too, unless a doubt says otherwise, but are taken as open shells only where all four functionals prefer that by 8 kJ/mol or more, since exact exchange favours it. Other singlet molecules are restricted and untested. r²SCAN has no exact exchange, and usually puts barriers too low. Spin–orbit coupling is left out, but for the levels of free O, OH and halogen atoms, which are from separate first-order PBE0 runs in our DFT code.", "CCSD(T)": "On restricted Hartree–Fock orbitals with a frozen core, in def2-TZVPP, plus MP2's change on going to def2-QZVPP. It isn't extrapolated to a complete basis. Transition metals' outer s and p shells, and the d shells of Ga to Br and In to I, are correlated in these valence bases with no counterpoise correction, which overbinds their saddles and complexes (by up to 26 kJ/mol, or 39%, in a few tests in MP2).", "thermal_terms": "Ideal gases at 1 bar, of rigid rotors with unscaled harmonic vibrations, each in one conformer. The entropy of modes under about 100 cm⁻¹ is damped by Grimme's formula. All the methods share these terms.", "rates": "Transition-state theory from the free reactants over each saddle, with Eckart's tunnelling. That is in series with their meeting, as hard spheres 5 Å across, and with the products' parting, by detailed balance with such a meeting (or for a single product, with its falling apart at kT/h). They're forward rates, in the limit of high pressure, with any complex in a steady state. An error of 10 kJ/mol changes one eightfold at 300 °C. The shared entropies' error can be tenfold too, and isn't in the spread."}, "known_errors": ["Against measurements on small molecules, ωB97M-V missed three of our five marks. Its reaction enthalpies are off by 7 kJ/mol on average (8%) in 27 cases with no transition metal, which passed, and by 20 (24%) in 14 with one, which missed. Its 16 rates of abstraction are off threefold on average, which passed. Its 12 other rates are off twentyfold, and their changes between like cases by 106%, which missed. The worst are its only two of transition metals: Ti(NMe2)4 with NH3 is ten million times too slow, for no known reason, and Fe(CO)4 with H2, which changes spin, 20,000 times too fast. Its 20 activation energies are off by 7 kJ/mol (42%), which missed. In that order CCSD(T), which lacks that Ti case, is off by 6%, 16%, elevenfold, eightfold and 21%. Four more cases have no calculated rate. Nearly all the rates are of silanes and germanes, and none is of Mo, W, Ru, Rh or Ir, nor of an exchange between centres, a silylation, an addition to an oxo or a transfer of O.", "In 47 random cases with a rate, most of them small, a separate search from other random starts gave one over ten times higher in 1 (2%), by 300,000 times, and over ten times lower in 2.", "DFT refines only the potential's lowest saddle for a stage, unless that fails. "], "molecules": {"Sc(NH2)Br2": {"spin": "singlet", "reacting_bonds": ["Sc–Br 2.45 Å, order 1.02"], "charges_e": ["Sc +0.66"], "dipole_D": 2.9, "symmetry_number": 2}, "NH3": {"spin": "singlet", "reacting_bonds": ["H–N 1.01 Å, order 1.00"], "dipole_D": 1.7, "symmetry_number": 3}, "Sc(NH2)2Br": {"spin": "singlet", "reacting_bonds": ["Sc–N 1.97 Å, order 1.06"], "charges_e": ["Sc +0.71"], "dipole_D": 3.43, "symmetry_number": 2}, "HBr": {"spin": "singlet", "reacting_bonds": ["H–Br 1.42 Å, order 0.99"], "dipole_D": 0.95, "symmetry_number": 1}}, "reaction_enthalpy_at_298_K_kJ_mol": {"ωB97M-V": 105.3, "PW6B95-D3(BJ)": 110.2, "PBE0-D3(BJ)": 110.2, "r²SCAN-D4": 110.1, "CCSD(T)": 108.3, "range": "4.9 kJ/mol, 5% of their mean size", "signs": "agree"}, "of_which_zero_point_kJ_mol": -12.8, "reaction_entropy_at_298_K_J_mol_K": 1.8, "ωB97M-V_reaction_free_energy_at_1_bar_kJ_mol": {"100 °C": 104.3, "200 °C": 103.3, "300 °C": 102.1, "400 °C": 100.7}, "paths": [{"whole_spin": "singlet", "tries": 72, "path": "The lowest found. A lower one may exist.", "stages": [{"no_barrier": "On the potential the free products can fall together into the reactants' complex with no barrier. ωB97X-D3(BJ) single points at 21 places on that approach, from +0 to -285 kJ/mol over those molecules in their lowest spins, show none over 4 kJ/mol, though one between two of them wouldn't show, and that functional and basis tend to bind more than ωB97M-V does."}], "lowest_complexes_found": [{"what": "the reactants' complex", "enthalpy_over_the_free_reactants_at_298_K_kJ_mol": {"ωB97M-V": -136.4, "PW6B95-D3(BJ)": -130.9, "PBE0-D3(BJ)": -135.9, "r²SCAN-D4": -134.7, "range": "5.5 kJ/mol, 4% of their mean size", "signs": "agree"}, "entropy_at_298_K_J_mol_K": -127.3, "parting": ["Sc–Br 2.48 Å, order 0.94", "H–N 1.02 Å, order 0.96"], "forming": ["Sc–N 2.28 Å, order 0.41", "H–Br 3.25 Å, order 0.00"], "charge_on_the_first_reactants_atoms_e": -0.29}]}], "rates": {"no_saddle": "The methods enter only by the reaction's free energy, so their agreement says nothing of the rate's error.", "°C": [100, 200, 300, 400], "log10_rate_constant_cm3_per_molecule_and_s": {"ωB97M-V": [-24.1, -20.9, -18.7, -17.2], "PW6B95-D3(BJ)": [-24.8, -21.4, -19.2, -17.6], "PBE0-D3(BJ)": [-24.8, -21.4, -19.2, -17.6], "r²SCAN-D4": [-24.8, -21.4, -19.2, -17.6], "CCSD(T)": [-24.5, -21.2, -19.0, -17.4], "range": [0.7, 0.5, 0.5, 0.4]}, "ωB97M-V_log10_chance_per_collision": [-14.9, -11.7, -9.6, -8.1], "ωB97M-V_limited_at_300_°C_by": "the products' parting, so this is only a ceiling, and the need to line up can make the real rate far lower"}, "doubts": ["Some of these results are doubtful; see the notes after them."], "notes_on_the_results": {"doubts": ["At 100 °C and 1 bar a complex's free energy in ωB97M-V is 88 kJ/mol under both the free reactants' and the products'. So once collisions have cooled it the pair can be held there, and the products may come far more slowly than this rate, which counts only free reactants."]}, "run_times": ["search over shapes, conformers and spins, with the learned potential OrbMol-v2, 4 runs (2 to 8 atoms): 12 to 22 s each on 4 vCPUs (AMD EPYC, Intel Xeon).", "ωB97X-D3(BJ) relaxations and vibrations, and single points in four functionals, in PySCF, 2 runs (6 to 8 atoms): 167 to 357 s each on 8 vCPUs (AMD EPYC).", "ωB97X-D3(BJ) relaxations and vibrations, and single points in four functionals, in PySCF, 2 runs (2 to 4 atoms): 10 to 16 s each on 4 vCPUs (AMD EPYC).", "search for a reaction's path, with the learned potential OrbMol-v2 (10 atoms): 220 s on 16 vCPUs (AMD EPYC).", "ωB97X-D3(BJ) single points along a path, in PySCF (10 atoms): 337 s on 8 vCPUs (AMD EPYC).", "ωB97X-D3(BJ) relaxation of a complex, its vibrations, and single points in four functionals, in PySCF (10 atoms): 602 s on 8 vCPUs (AMD EPYC).", "CCSD(T) in a triple-zeta basis, and MP2 in that and a quadruple-zeta one, in PySCF, 2 runs (6 to 8 atoms): 340 to 653 s each on 8 vCPUs (AMD EPYC).", "CCSD(T) in a triple-zeta basis, and MP2 in that and a quadruple-zeta one, in PySCF, 2 runs (2 to 4 atoms): 6 to 8 s each on 4 vCPUs (AMD EPYC)."]}